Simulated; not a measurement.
{"material": "Fm-3m Al(100) on C222₁ BaNb₂O₆(021)", "family": "metals on semiconductors and insulators", "design": {"substrate": "BaNb2O6", "film": "Al", "fit": 1}, "method": "One abrupt interface between two stoichiometric slabs in vacuum, at 0 K, with the film strained to the substrate. Indices are on the axes of each space group's standard setting. Each crystal was relaxed beforehand in r²SCAN+rVV10 in VASP. The learned potential PET-MAD ranked its faces and endings, and with D3 chose the arrangement, and but for magnetic metals and some other magnets set the film's thinning and inner displacements and each slab's far face, which DFT holds as they are. r²SCAN+rVV10 in our DFT code (PAW, 480 eV, dipole correction) relaxed up to 6 Å on each side of the interface, and the same atoms of each slab alone, for up to three pairs of endings. The values are those of the pair with the highest work of separation less the cost of its two cuts, which is the potential's less what the bare slabs gain in DFT. Band edges are those of the unstrained bulk crystals in HSE06, plus any spin–orbit shift from r²SCAN in VASP, lined up by the atoms' potentials in each slab's middle, and followed to the interface along any field there.", "check_against_measurements": {"summary": "The barriers were compared with published measurements on 249 pairs, whatever face was measured and with a pair's two barriers related by its measured gap, and were 0.45 eV off for electrons and 0.53 for holes (root mean square), with the largest misses on wide gaps. Their differences between two substrates under one metal beat predicting none, though for electrons only narrowly without the gaps of over 5 eV, but those between two metals on one substrate didn't: they were 0.44 eV off against 0.38, though 70% of those measured at 0.2 eV or more had the right sign. The works were compared with those of 62 pairs, mostly from liquid drops on ceramics or glass and then raised by 28% (the median by which the solid metals' calculated surface energies exceed their liquids' measured surface tensions), and were 0.76 J/m² too high on average, most of all on nitrides, SiC and diamond, and their differences were worse than predicting none (1.04 against 0.54 J/m²). The dipole is unchecked. Where two metals' barriers were calculated to differ by 0.65 eV or more, the measured difference was typically a third of that, so a ranking of metals is the calculation's, and may not hold in real contacts. The 25 electron barriers that were calculated at 0.6 eV or less, with 1.5 eV or more for holes, were 0.5 eV too low on average. About a fifth of the library was added after this comparison: most of its magnets, ordered alloys and semimetals, every crystal of over 24 atoms, and those with Pr, Nd or a noble gas. Eleven electron barriers with those metals, seven of them Cr's, were then 0.77 eV off, or 0.43 without Cr on BN, which was 2.2 eV too low. Three more were stopped unfinished.", "properties": {"electron barrier": {"bar": "missed, with an error in a change of substrate of 0.63 eV, against a bar of 0.40 and 1.31 for predicting no change", "least_change_taken_as_resolved": "0.65 eV"}, "hole barrier": {"bar": "missed, with an error in a change of substrate of 0.80 eV, against a bar of 0.40 and 1.71 for predicting no change", "least_change_taken_as_resolved": "0.8 eV"}}, "failed": {"a barrier's change between two metals on one substrate": "an error of 0.44 eV, against a bar of 0.40 and 0.38 for predicting no change", "work of separation": "an error in a change of 1.04 J/m², against a bar of 0.45 and 0.54 for predicting no change"}}, "warnings": ["Only those faces of BaNb₂O₆ that have small cells were tried, so it may have one of lower energy.", "Nothing tests how far the two crystals would react in time, or whether this interface could be grown. Other faces, endings or oxygen contents can give very different values."], "caution": "Some of these results are doubtful; see the notes after them.", "substrate": {"formula": "BaNb2O6", "space_group": "C222_1", "lattice_lengths_A": [7.748, 12.237, 10.291], "face": "(021)", "cells_in_the_ending": 1, "outer_planes_before_relaxing": "BaO₃, Ba at 0.6 Å, Nb₂O₅ at 1.5 Å, Nb₂ at 1.9 Å (the cut goes through a plane of Ba₂O₆, and leaves it partly filled, with BaO₃)", "on_the_relaxed_bare_face": "each element's outermost atom lies at a depth of 0.0 Å for O, 0.5 Å for Ba and 1.6 Å for Nb", "hse06_gap_eV": 4.34, "r2scan_rvv10_gap_without_spin_orbit_coupling_eV": 3.36, "spin_orbit_coupling_included": true, "bare_ionisation_energy_eV": 7.12, "bare_electron_affinity_eV": 2.78}, "film": {"formula": "Al", "space_group": "Fm-3m", "lattice_lengths_A": [3.978, 3.978, 3.978], "face": "(100)", "cells_in_the_ending": 1, "outer_planes_before_relaxing": "Al, Al at 2.0 Å", "note": "The lattice lengths are the unstrained crystal's, and the bare levels the strained film's.", "bare_work_function_eV": 4.24}, "fit": "12 cells of Al(100) on 1 of BaNb₂O₆(021), with [001] along [100], in 92.8 Å² and 216 atoms; the film is strained by +0.3% and −2.6% in the plane and +1.5% along its normal", "values": {"electron_barrier_eV": 0.27, "hole_barrier_eV": 4.08, "work_of_separation_J_per_m2": 0.69, "shortest_distance_across_A": 1.81, "interface_dipole_eV": 1.19}, "standard_errors": {"electron_barrier_eV": 0.2, "hole_barrier_eV": 0.2, "interface_dipole_eV": 0.2}, "definitions": {"electron_barrier_eV": "The substrate's conduction edge less the Fermi level.", "hole_barrier_eV": "The Fermi level less the substrate's valence edge.", "work_of_separation_J_per_m2": "The energy to part the interface into two relaxed slabs, with the film still strained.", "shortest_distance_across_A": "The shortest distance between an atom of the substrate and one of the film.", "interface_dipole_eV": "How far joining raises the film's levels against the substrate's, from where a common vacuum level puts them.", "standard_errors": "Rough allowances for tied endings, a field in a slab, charge in r²SCAN's bands or a semimetal's gap on the k-mesh. They aren't statistical, and leave out the method's own error."}, "search": ["the learned potential PET-MAD, with D3's dispersion, relaxed 32 placings, and has a work of separation of 0.88 J/m² for this one", "BaNb₂O₆ ends, before relaxing and in one cell of its face, in BaO₃, Ba at 0.6 Å, Nb₂O₅ at 1.5 Å, Nb₂ at 1.9 Å (the cut goes through a plane of Ba₂O₆, and leaves it partly filled, with BaO₃)"], "other_endings": [], "bonding": "shortest distance across 1.81 Å (Al–O, the film's atom first); contacts within 1.17 times their covalent radii and 0.7 Å of both atoms' shortest: Al–O 3.2 per nm² at 1.81–1.83 Å, Al–Ba 4.3 per nm² at 3.23–3.74 Å", "structure": {"cell_A": [[7.748, 0.0, 0.0], [-3.874, 11.973, 0.0], [0.0, 0.0, 48.0]], "symbols": "O Ba O O Ba O Nb O O Nb O O Nb Nb O O O O O O O O Nb Nb O O Nb O O Nb O Ba O O Ba O O Ba O O Ba O Nb O O Nb O O Nb Nb O O O O O O O O Nb Nb O O Nb O O Nb O Ba O O Ba O O Ba O O Ba O Nb O O Nb O O Nb Nb O O O O O O O O Nb Nb O O Nb O O Nb O Ba O O Ba O O Ba O O Ba O Nb O O Nb O O Nb Nb O O O O O O O O Nb Nb O O Nb O O Nb O Ba O O Ba O Al Al Al Al Al Al Al Al Al Al Al Al Al Al Al Al Al Al Al Al Al Al Al Al Al Al Al Al Al Al Al Al Al Al Al Al Al Al Al Al Al Al Al Al Al Al Al Al Al Al Al Al Al Al Al Al Al Al Al Al Al Al Al Al Al Al Al Al Al Al Al Al", "substrate_atoms": 144, "positions_from_the_learned_potential_A": [[5.54, 0.83, 6.97], [3.91, 8.93, 7.42], [2.1, 7.1, 7.28], [-2.1, 6.92, 7.19], [3.98, 2.82, 7.92], [-3.7, 11.83, 8.16], [1.88, 6.39, 8.9], [-1.73, 10.06, 8.72], [-0.01, 6.03, 8.92], [-1.94, 6.27, 8.83], [3.92, 6.63, 9.25], [1.82, 10.15, 8.58], [1.92, 0.05, 9.1], [6.02, 0.12, 8.52], [6.1, 1.84, 9.47], [1.6, 1.94, 9.4], [3.72, 0.36, 8.79], [2.3, 4.54, 9.29], [5.49, 4.42, 9.19], [3.92, 9.24, 10.15], [1.68, 7.6, 10.39], [-1.62, 7.48, 10.43], [-1.95, 9.36, 10.5], [1.86, 9.67, 10.52], [-2.11, 11.52, 10.86], [3.87, 2.82, 10.75], [6.01, 3.24, 10.77], [0.01, 3.8, 10.83], [2.16, 11.52, 10.74], [2.04, 3.26, 10.78], [0.01, 9.77, 10.92], [3.85, 6.77, 11.94], [6.07, 2.05, 12.33], [1.71, 2.06, 12.33], [3.93, 0.36, 12.41], [-2.39, 9.37, 12.39], [2.42, 9.41, 12.39], [0.0, 6.32, 12.4], [5.56, 4.56, 12.3], [2.2, 4.58, 12.34], [-0.0, 0.07, 12.91], [-0.0, 8.93, 13.79], [5.94, 3.41, 13.89], [2.19, 7.16, 13.9], [3.88, 2.87, 13.91], [2.09, 3.34, 13.91], [-0.01, 3.86, 13.92], [-2.19, 7.15, 13.92], [1.79, 9.16, 14.19], [-2.06, 9.17, 14.26], [-1.65, 11.09, 14.5], [1.65, 11.1, 14.51], [3.88, 9.41, 14.65], [6.25, 1.83, 14.99], [1.46, 1.83, 14.99], [0.01, 6.22, 15.32], [5.52, 4.54, 15.47], [2.23, 4.54, 15.47], [1.81, 6.47, 15.71], [-2.09, 6.48, 15.78], [1.68, 8.48, 16.05], [3.87, 11.77, 16.05], [2.09, 0.32, 16.06], [3.88, 0.79, 16.06], [-1.69, 8.47, 16.07], [5.94, 0.26, 16.08], [3.87, 6.7, 16.18], [0.0, 3.59, 17.06], [-1.68, 10.99, 17.54], [1.69, 10.97, 17.56], [3.87, 9.27, 17.58], [1.5, 6.25, 17.62], [-1.46, 6.25, 17.62], [3.87, 3.24, 17.65], [1.69, 1.54, 17.67], [6.06, 1.52, 17.69], [0.0, 8.92, 18.17], [3.87, 5.81, 19.05], [2.06, 0.28, 19.15], [6.06, 4.04, 19.16], [3.88, 11.72, 19.17], [5.96, 0.21, 19.17], [3.87, 0.73, 19.18], [1.68, 4.02, 19.18], [5.66, 6.03, 19.45], [1.81, 6.04, 19.52], [2.23, 7.97, 19.76], [-2.23, 7.97, 19.76], [0.01, 6.28, 19.91], [-1.5, 10.68, 20.24], [1.46, 10.68, 20.24], [3.88, 3.1, 20.58], [1.65, 1.41, 20.73], [6.1, 1.41, 20.73], [5.69, 3.34, 20.97], [1.79, 3.35, 21.04], [5.56, 5.36, 21.31], [-0.01, 8.65, 21.31], [2.09, 9.17, 21.32], [3.88, 9.63, 21.32], [2.19, 5.34, 21.33], [-1.81, 9.1, 21.34], [-0.0, 3.57, 21.44], [3.87, 0.46, 22.32], [2.18, 7.94, 22.9], [-2.18, 7.89, 22.93], [-0.01, 6.17, 22.75], [5.36, 3.12, 22.88], [2.43, 3.15, 22.88], [-0.02, 0.22, 22.72], [1.71, 10.47, 22.95], [-1.69, 10.41, 22.99], [3.88, 5.77, 23.28], [-0.02, 2.78, 24.3], [2.01, 9.3, 24.42], [2.11, 0.95, 24.34], [0.03, 8.64, 24.46], [-1.75, 9.15, 24.45], [3.86, 9.54, 24.54], [5.64, 0.95, 24.57], [1.76, 3.12, 24.68], [5.68, 2.88, 24.75], [6.06, 4.92, 24.97], [1.6, 5.04, 24.9], [3.86, 3.21, 25.1], [2.23, 7.93, 26.05], [-2.32, 7.8, 25.92], [0.16, 0.14, 26.32], [1.7, 10.59, 25.85], [-1.62, 10.48, 25.92], [1.98, 0.41, 26.08], [5.71, 0.41, 26.6], [1.73, 2.39, 26.49], [3.78, 5.67, 26.29], [-1.9, 6.06, 26.47], [-0.04, 6.32, 26.63], [5.98, 2.35, 26.68], [1.93, 6.17, 26.5], [3.8, 0.61, 26.94], [3.86, 9.58, 27.36], [5.57, 5.48, 28.26], [2.01, 5.71, 28.32], [3.78, 3.31, 27.84], [2.42, 11.84, 28.32], [5.49, 3.9, 41.03], [3.55, 3.9, 38.98], [5.48, 3.9, 36.95], [3.57, 3.9, 34.94], [5.53, 3.96, 32.92], [3.52, 4.0, 31.1], [3.55, 9.88, 41.03], [1.61, 9.88, 38.98], [3.55, 9.88, 36.95], [1.59, 9.88, 34.88], [3.53, 9.87, 32.87], [1.61, 9.69, 30.84], [-2.26, 7.89, 41.03], [3.55, 7.89, 38.98], [-2.26, 7.89, 36.95], [3.53, 7.91, 34.92], [-2.23, 7.91, 32.88], [3.73, 7.76, 30.86], [-0.33, 5.89, 41.03], [5.48, 5.89, 38.98], [-0.33, 5.89, 36.95], [5.5, 5.93, 34.89], [-0.31, 5.9, 32.85], [5.65, 5.73, 30.04], [1.61, 3.9, 41.03], [-0.33, 3.9, 38.98], [1.61, 3.9, 36.95], [-0.34, 3.89, 34.95], [1.6, 3.89, 32.96], [-0.15, 3.94, 30.91], [-0.33, 1.9, 41.03], [5.48, 1.9, 38.98], [-0.33, 1.9, 36.95], [5.46, 1.89, 34.9], [-0.33, 1.89, 32.91], [5.47, 2.07, 30.96], [-2.26, 11.88, 41.03], [3.55, 11.88, 38.98], [-2.26, 11.88, 36.95], [3.53, 11.87, 34.9], [-2.31, 11.86, 32.92], [2.97, 11.91, 30.02], [-0.33, 9.88, 41.03], [-2.26, 9.88, 38.98], [-0.33, 9.88, 36.95], [-2.26, 9.87, 34.91], [-0.35, 9.88, 32.81], [-2.49, 10.16, 30.76], [1.61, 7.89, 41.03], [-0.33, 7.89, 38.98], [1.61, 7.89, 36.95], [-0.3, 7.89, 34.92], [1.62, 7.84, 32.83], [-0.39, 7.79, 30.82], [3.55, 5.89, 41.03], [1.61, 5.89, 38.98], [3.55, 5.89, 36.95], [1.6, 5.88, 34.89], [3.57, 5.93, 32.93], [1.74, 5.87, 30.09], [3.55, 1.9, 41.03], [1.61, 1.9, 38.98], [3.55, 1.9, 36.95], [1.61, 1.9, 34.93], [3.5, 1.88, 32.88], [1.37, 1.59, 30.78], [1.61, 11.88, 41.03], [-0.33, 11.88, 38.98], [1.61, 11.88, 36.95], [-0.32, 11.87, 34.88], [1.63, 11.87, 32.81], [-0.3, 11.89, 30.82]], "relaxed_positions_A": [[5.54, 0.83, 6.97], [3.91, 8.93, 7.42], [2.1, 7.1, 7.28], [-2.1, 6.92, 7.19], [3.98, 2.82, 7.92], [-3.7, 11.83, 8.16], [1.88, 6.39, 8.9], [-1.73, 10.06, 8.72], [-0.01, 6.03, 8.92], [-1.94, 6.27, 8.83], [3.92, 6.63, 9.25], [1.82, 10.15, 8.58], [1.92, 0.05, 9.1], [6.02, 0.12, 8.52], [6.1, 1.84, 9.47], [1.6, 1.94, 9.4], [3.72, 0.36, 8.79], [2.3, 4.54, 9.29], [5.49, 4.42, 9.19], [3.92, 9.24, 10.15], [1.68, 7.6, 10.39], [-1.62, 7.48, 10.43], [-1.95, 9.36, 10.5], [1.86, 9.67, 10.52], [-2.11, 11.52, 10.86], [3.87, 2.82, 10.75], [6.01, 3.24, 10.77], [0.01, 3.8, 10.83], [2.16, 11.52, 10.74], [2.04, 3.26, 10.78], [0.01, 9.77, 10.92], [3.85, 6.77, 11.94], [6.07, 2.05, 12.33], [1.71, 2.06, 12.33], [3.93, 0.36, 12.41], [-2.39, 9.37, 12.39], [2.42, 9.41, 12.39], [0.0, 6.32, 12.4], [5.56, 4.56, 12.3], [2.2, 4.58, 12.34], [0.0, 0.07, 12.91], [-0.0, 8.93, 13.79], [5.94, 3.41, 13.89], [2.19, 7.16, 13.9], [3.88, 2.87, 13.91], [2.09, 3.34, 13.91], [-0.01, 3.86, 13.92], [-2.19, 7.15, 13.92], [1.79, 9.16, 14.19], [-2.06, 9.17, 14.26], [-1.65, 11.09, 14.5], [1.65, 11.1, 14.51], [3.88, 9.41, 14.65], [6.25, 1.83, 14.99], [1.46, 1.83, 14.99], [0.01, 6.22, 15.32], [5.52, 4.54, 15.47], [2.23, 4.54, 15.47], [1.81, 6.47, 15.71], [-2.09, 6.48, 15.78], [1.68, 8.48, 16.05], [3.87, 11.77, 16.05], [2.09, 0.32, 16.06], [3.88, 0.79, 16.06], [-1.69, 8.47, 16.07], [5.94, 0.26, 16.08], [3.87, 6.7, 16.18], [0.0, 3.59, 17.06], [-1.68, 10.99, 17.54], [1.69, 10.97, 17.56], [3.87, 9.27, 17.58], [1.5, 6.25, 17.62], [-1.46, 6.25, 17.62], [3.87, 3.24, 17.65], [1.69, 1.54, 17.67], [6.06, 1.52, 17.69], [0.0, 8.92, 18.17], [3.87, 5.81, 19.05], [2.06, 0.28, 19.15], [6.06, 4.04, 19.16], [3.88, 11.72, 19.17], [5.96, 0.21, 19.17], [3.87, 0.73, 19.18], [1.68, 4.02, 19.18], [5.66, 6.03, 19.45], [1.81, 6.04, 19.52], [2.23, 7.97, 19.76], [-2.23, 7.97, 19.76], [0.01, 6.28, 19.91], [-1.5, 10.68, 20.24], [1.46, 10.68, 20.24], [3.88, 3.1, 20.58], [1.65, 1.41, 20.73], [6.1, 1.41, 20.73], [5.69, 3.34, 20.97], [1.79, 3.35, 21.04], [5.56, 5.36, 21.31], [-0.01, 8.65, 21.31], [2.09, 9.17, 21.32], [3.88, 9.63, 21.32], [2.19, 5.34, 21.33], [-1.81, 9.1, 21.34], [-0.0, 3.57, 21.44], [3.87, 0.46, 22.32], [2.18, 7.93, 22.88], [-2.19, 7.88, 22.88], [-0.01, 6.19, 22.8], [5.37, 3.15, 22.86], [2.41, 3.13, 22.86], [-0.03, 0.15, 22.88], [1.68, 10.46, 22.94], [-1.7, 10.42, 22.94], [3.88, 5.74, 23.36], [-0.01, 2.74, 24.28], [1.77, 9.25, 24.45], [2.16, 0.93, 24.38], [-0.01, 8.65, 24.44], [-2.0, 9.19, 24.44], [3.88, 9.57, 24.5], [5.65, 0.95, 24.54], [1.76, 3.07, 24.7], [5.7, 2.84, 24.76], [6.07, 4.89, 25.01], [1.6, 4.99, 24.92], [3.86, 3.2, 25.08], [2.25, 7.89, 25.96], [-2.33, 7.78, 25.88], [0.18, 0.13, 26.34], [1.73, 10.57, 25.85], [-1.61, 10.47, 25.87], [2.05, 0.4, 26.15], [5.82, 0.39, 26.65], [1.73, 2.39, 26.5], [3.78, 5.68, 26.29], [-1.89, 6.06, 26.49], [-0.03, 6.36, 26.61], [6.02, 2.35, 26.66], [1.93, 6.15, 26.52], [3.86, 0.59, 26.95], [3.85, 9.54, 27.36], [5.56, 5.5, 28.28], [1.98, 5.7, 28.34], [3.81, 3.29, 27.81], [2.46, 11.85, 28.38], [5.43, 3.9, 40.84], [3.49, 3.9, 38.8], [5.43, 3.9, 36.76], [3.51, 3.92, 34.75], [5.48, 3.96, 32.73], [3.48, 3.93, 30.96], [3.5, 9.89, 40.84], [1.56, 9.89, 38.8], [3.49, 9.89, 36.76], [1.55, 9.88, 34.69], [3.49, 9.89, 32.65], [1.54, 9.75, 30.68], [-2.32, 7.89, 40.84], [3.49, 7.89, 38.8], [-2.32, 7.9, 36.76], [3.48, 7.91, 34.72], [-2.3, 7.89, 32.67], [3.6, 7.85, 30.69], [-0.38, 5.9, 40.84], [5.43, 5.9, 38.8], [-0.38, 5.9, 36.76], [5.45, 5.93, 34.7], [-0.37, 5.92, 32.53], [5.48, 5.78, 30.07], [1.56, 3.9, 40.84], [-0.38, 3.9, 38.8], [1.56, 3.9, 36.76], [-0.38, 3.9, 34.74], [1.54, 3.92, 32.74], [-0.27, 3.87, 30.69], [-0.38, 1.91, 40.84], [5.43, 1.91, 38.8], [-0.38, 1.91, 36.76], [5.43, 1.9, 34.72], [-0.37, 1.89, 32.67], [5.39, 2.02, 30.8], [-2.32, 11.88, 40.84], [3.49, 11.89, 38.8], [-2.32, 11.89, 36.76], [3.48, 11.87, 34.7], [-2.36, 11.88, 32.65], [3.15, 11.91, 30.07], [-0.38, 9.89, 40.84], [-2.32, 9.89, 38.8], [-0.38, 9.89, 36.76], [-2.32, 9.88, 34.72], [-0.4, 9.9, 32.63], [-2.4, 10.06, 30.62], [1.56, 7.89, 40.84], [-0.38, 7.89, 38.8], [1.56, 7.9, 36.76], [-0.36, 7.89, 34.71], [1.55, 7.84, 32.61], [-0.49, 7.91, 30.61], [3.5, 5.9, 40.84], [1.56, 5.9, 38.8], [3.49, 5.9, 36.76], [1.55, 5.9, 34.68], [3.51, 5.94, 32.66], [1.66, 5.89, 30.11], [3.5, 1.91, 40.84], [1.56, 1.91, 38.8], [3.49, 1.91, 36.76], [1.55, 1.91, 34.75], [3.47, 1.88, 32.74], [1.52, 1.82, 30.65], [1.56, 11.88, 40.84], [-0.38, 11.89, 38.8], [1.56, 11.89, 36.76], [-0.38, 11.87, 34.7], [1.59, 11.87, 32.59], [-0.34, 11.92, 30.62]], "largest_force_eV_per_A": 0.071}, "notes_on_the_results": {"known_limit": "Against measurements of liquid metals on crystals with a gap, this method's works of separation did worse than predicting no change. They are those of ideal, clean faces, and can be many times the measured ones, above all on diamond, SiC and nitrides. ", "warnings": ["BaNb₂O₆'s bare levels, and so the dipole, are those of its partly filled plane, and may be far from a real surface's. So may the line-up, where the crystals hardly bond.", "The Fermi level has reached r²SCAN's own conduction band, whose carriers hold it back, so the barriers are less sure. The edges are read just behind the relaxed atoms."]}, "run_times": ["structure search with the learned potential PET-MAD and D3 (216 atoms): 469 s on 16 vCPUs (Intel Xeon).", "r²SCAN+rVV10 potentials and edges of a bulk crystal in our DFT code (36 atoms): 14 s on 16 vCPUs (AMD EPYC).", "HSE06 band edges of a bulk crystal in our DFT code (36 atoms): 18 s on 60 vCPUs (AMD EPYC).", "r²SCAN+rVV10 relaxation of a slab in our DFT code, 3 runs (72 to 216 atoms): 51 to 1,004 s each on 16 vCPUs (AMD EPYC, Intel Xeon).", "r²SCAN+rVV10 single point of a slab in our DFT code (216 atoms): 176 s on 60 vCPUs (Intel Xeon).", "r²SCAN+rVV10 single point of a slab in our DFT code, 2 runs (72 to 144 atoms): 49 to 241 s each on 16 vCPUs (AMD EPYC, Intel Xeon)."]}